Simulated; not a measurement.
{"film": "amorphous In–Ga–Zn oxide (In:Ga:Zn = 1:3:2)", "defect": "one added F", "series": "Added F atoms in amorphous In–Ga–Zn oxide (In:Ga:Zn = 1:3:2), from site to site", "method": "Plane-wave PAW DFT in our DFT code, at the one k-point (¼, ¼, ¼) and at the film's own fixed lattice. r²SCAN found the structures, with the middle of a smooth cutoff at 330 eV in the searches and then at 540 eV. HSE06, DD-PBE0 and HISS are single points at those structures, at 510 eV. DD-PBE0 has 1/ε∞ = 0.294 of exact exchange, by the film's calculated ε∞, and HISS is a double range-separated hybrid. An even number of electrons was relaxed without spin, and then tested for a lower magnetic state in r²SCAN, but not in the hybrids. \"HSE06, relaxed\" is no single point, but has each structure converged again in HSE06. At each charge DFT relaxed starting structures about the site. Where a first round of those gave a form of the wanted sort, with an even number of electrons, a learned potential proposed more. The lowest form of that sort was taken, which needn't be the lowest in the cell. Where hops were searched, it then settled, step by step, into any lower minimum that it reaches with its charge kept, either over less than 0.2 eV or, if that minimum is no hop away, by a way no higher than its lowest hop. The film wasn't annealed about it. Only the ion F⁻ was searched, between the film's atoms or in the place of an O that it pushes out. The first starts lay within about 3.5 Å of the chosen O, and were followed wherever they relaxed to. A hop moves the defect by over 1.5 Å, or changes which anions are bonded to each other. It keeps its charge all the way, and in r²SCAN has a barrier back of at least 0.15 eV. Ways on which the charge leaves for a band weren't aimed at, and don't count. A move of under 2.5 Å counts only if the ion both loses a metal and gains one. Changing places with an O was hardly searched. A hop may only cross the void that it's in, and leaving that can take several times as much, so the lowest doesn't show how mobile it is. A hop's barrier is r²SCAN's highest saddle over the start, with no zero-point energy or correction for images. Where it has several, those within 0.1 eV of that one were tested too, and some lower ones, as where its prefactor is large. Its rate adds the waiting time over any of them that lengthens the wait by a quarter or more in some method. An untested one may still be the slowest. A rate is along that one way, and counts no time in any minimum but the start. A hop's end may fall further. A single hop may be undone, so these aren't the activation energies of diffusion. Climbing-image nudged elastic bands (NEBs) ran towards the likeliest neighbouring minima. A saddle was sought at each hump, and any that converged was relaxed down both sides, until saddles, or NEBs with no hump, joined the two ends, or a few rounds had run. The lowest hops found are given, with each sort of end in turn. Rates are from harmonic transition-state theory with quantum modes and no thermal expansion, times Skodje and Truhlar's tunnelling factor for a parabolic barrier. A prefactor is one saddle's rate divided by exp(−barrier/kT), so it includes the zero-point energy, which the barrier leaves out. Every method's rate has r²SCAN's prefactor, in which any other mode within 15 cm⁻¹ of zero counts as 15. The modes are the whole cell's, at the lower cutoff. Structures and charges are r²SCAN's. A way that was still unjoined after a few rounds of NEBs was dropped, unless those put it under every joined hop, in which case more were run. In, Ga and Zn count as bonded to O, F or N within 2.65, 2.35 and 2.5 Å, and to Cl within 0.35 more. Two anions are bonded within 2.1 Å, or 2.3 with Cl. A metal's count of O leaves out an added O₂. Its bond to O is broken or made if it passes that length by 0.15 Å on both sides.", "film's_making": "The film is modelled by 8 cubic, periodic and stoichiometric cells of 168 atoms, with no surface and no hydrogen of their own. A learned potential cooled each from a melt, at 10 K/ps from 1,900 to 700 K, at no pressure. r²SCAN relaxed the cells to zero pressure, though a cube keeps a shear stress of about 1 GPa, and aged them: it put a vacancy (neutral, and +2) or a proton at each O, or a hydride beside each metal atom, relaxed, undid that and relaxed again, and kept any form that was over 0.04 eV lower with no O–O or metal–metal bond. A wider search can still find lower ones. A sputtered or ALD film isn't made so, and its structure may differ.", "known_errors": "At 14 sites of seven such defects in two compositions, r²SCAN's search was repeated with about twice the starts and paths. Two, of F and Cl in an O's place, found lower starts and hadn't ended. Of the others' 14 lowest barriers, eight stayed within 0.05 eV, and six fell, by 3 to 23%, so a lower hop is often missed. Converged again in cells four times as large, in r²SCAN at the lower cutoff, 13 barriers moved by 0.06 eV (root mean square; 4% of their mean), and one of them by about 20%. Another, which moves 26 atoms, didn't converge there. At the same structures, 94 r²SCAN barriers, none of them O₂'s, differed in VASP by 0.05 eV (root mean square; 4% of their mean), and the oxide ion's by 9%. Against the RPA at the same structures, 131 barriers of F, Cl, N₂ and the oxide ion differed by 8% in r²SCAN, 4% in HSE06, 5% in DD-PBE0 and 14% in HISS (root mean squares, over their mean of 1.3 eV). These defects' prefactors weren't tested, and nor was the harmonic approximation.", "lab_check": "We know of no measured barrier or rate that is surely this defect's, so these values are unchecked.", "cell": {"atoms": "In12 Ga36 Zn24 O96", "side_Å": 12.82, "film's_density_g/cm³": 5.48}, "site": "cell 1, site 145, an O that was chosen at random, apart from its cell's others", "charges": [{"charge": "−1", "start": {"it_is": "a fluoride ion", "its_anions": [{"atom": "F", "its_metals_(and_how_many_O_each_has)": "Ga at 1.93 Å (4 O), Zn at 2.34 Å (4 O)", "Bader_charge_e": -0.81}]}, "search": "21 relaxations at neighbouring places, 29 NEBs and 23 saddles, some of which may be the same", "hops": [{"hop": "F moves to another place", "its_move_Å": 2.81, "its_metals": {"kept": "Ga", "lost": "Zn", "gained": "Zn"}, "saddles_on_the_way": 5, "film's_change": {"furthest_move": "F by 2.81 Å", "move_over_0.5_Å": "1 F, 3 O and 2 Ga", "bonds_broken": "1 In–O, 4 Ga–O and 2 Zn–O", "bonds_made": "5 Ga–O and 1 Zn–O"}, "saddle": {"its_unstable_mode_moves_most": "F", "its_anions": [{"atom": "F", "its_metals_(and_how_many_O_each_has)": "Ga at 1.85 Å (4 O), Zn at 1.94 Å (4 O), Zn at 2.36 Å (4 O)", "Bader_charge_e": -0.79}], "atoms_within_3.5_Å_of_the_moving_F_xyz": "F 0.00 0.00 0.00; Ga 0.24 -0.20 1.83; Zn 0.03 -0.62 -1.84; Zn -1.43 1.87 0.04; O -0.48 1.63 1.67; O 1.01 -2.10 -0.89; O -1.08 1.35 -1.82; O 0.25 -2.08 1.77; O -1.86 -1.44 -1.82; O 1.88 0.25 2.49; Ga 0.00 -3.35 0.05; Zn -2.78 0.33 -1.93; O 1.25 3.24 -0.15", "imaginary_wavenumber_cm⁻¹": 129}, "end": {"it_is": "a fluoride ion", "its_anions": [{"atom": "F", "its_metals_(and_how_many_O_each_has)": "Ga at 1.98 Å (3 O), Zn at 2.11 Å (4 O)", "Bader_charge_e": -0.8}]}, "end_over_the_start_eV": {"r²SCAN": 0.76, "HSE06": 0.75, "DD-PBE0": 0.74, "HISS": 0.72, "HSE06, relaxed": 0.75}, "barrier_eV": {"r²SCAN": 1.34, "HSE06": 1.39, "DD-PBE0": 1.39, "HISS": 1.44, "HSE06, relaxed": 1.38}, "barrier's_range_across_methods": {"eV": 0.1, "percent_of_their_mean": 7}, "zero-point_change_eV": -0.01, "rates": {"100 °C": {"prefactor_THz": 37.0, "log10_of_the_rate_per_second": {"r²SCAN": -4.5, "HSE06": -5.2, "DD-PBE0": -5.2, "HISS": -5.9, "HSE06, relaxed": -5.1}, "range_in_decades": 1.4}, "250 °C": {"prefactor_THz": 38.0, "log10_of_the_rate_per_second": {"r²SCAN": 0.7, "HSE06": 0.2, "DD-PBE0": 0.2, "HISS": -0.3, "HSE06, relaxed": 0.3}, "range_in_decades": 1.0}, "400 °C": {"prefactor_THz": 39.0, "log10_of_the_rate_per_second": {"r²SCAN": 3.6, "HSE06": 3.2, "DD-PBE0": 3.2, "HISS": 2.8, "HSE06, relaxed": 3.3}, "range_in_decades": 0.8}}}, {"hop": "F moves to another place", "its_move_Å": 4.54, "its_metals": {"kept": "none", "lost": "GaZn", "gained": "InGa2"}, "saddles_on_the_way": 1, "film's_change": {"furthest_move": "F by 4.54 Å", "move_over_0.5_Å": "1 F and 1 O"}, "saddle": {"its_unstable_mode_moves_most": "F", "its_anions": [{"atom": "F", "its_metals_(and_how_many_O_each_has)": "Ga at 2.12 Å (4 O), In at 2.27 Å (5 O), Zn at 2.41 Å (4 O)", "Bader_charge_e": -0.82}], "atoms_within_3.5_Å_of_the_moving_F_xyz": "F 0.00 0.00 0.00; Ga 1.08 -1.21 1.36; In 1.48 1.71 0.25; O -0.68 -1.86 1.38; Zn -1.45 -1.86 -0.49; O -0.34 2.32 -0.74; O 2.41 -0.11 0.74; Ga -1.89 1.72 0.05; O -2.69 0.17 0.81; Ga -1.86 -0.68 2.21; O -1.55 -1.29 -2.35; O 2.46 1.44 -1.61; O 0.91 -0.97 3.23", "imaginary_wavenumber_cm⁻¹": 75}, "end": {"it_is": "a fluoride ion", "its_anions": [{"atom": "F", "its_metals_(and_how_many_O_each_has)": "Ga at 2.01 Å (4 O), Ga at 2.17 Å (4 O), In at 2.30 Å (6 O)", "Bader_charge_e": -0.82}]}, "end_over_the_start_eV": {"r²SCAN": 1.01, "HSE06": 1.08, "DD-PBE0": 1.08, "HISS": 1.1, "HSE06, relaxed": 1.07}, "barrier_eV": {"r²SCAN": 1.6, "HSE06": 1.69, "DD-PBE0": 1.73, "HISS": 1.87, "HSE06, relaxed": 1.68}, "barrier's_range_across_methods": {"eV": 0.27, "percent_of_their_mean": 16}, "zero-point_change_eV": -0.05, "rates": {"100 °C": {"prefactor_THz": 90.0, "log10_of_the_rate_per_second": {"r²SCAN": -7.6, "HSE06": -8.9, "DD-PBE0": -9.5, "HISS": -11.3, "HSE06, relaxed": -8.7}, "range_in_decades": 3.7}, "250 °C": {"prefactor_THz": 78.0, "log10_of_the_rate_per_second": {"r²SCAN": -1.5, "HSE06": -2.4, "DD-PBE0": -2.8, "HISS": -4.1, "HSE06, relaxed": -2.3}, "range_in_decades": 2.6}, "400 °C": {"prefactor_THz": 73.0, "log10_of_the_rate_per_second": {"r²SCAN": 1.9, "HSE06": 1.2, "DD-PBE0": 0.9, "HISS": -0.1, "HSE06, relaxed": 1.3}, "range_in_decades": 2.0}}}], "barriers_of_the_other_hops_that_were_found,_in_r²SCAN_at_the_lower_cutoff_eV": [1.69, 2.17, 2.57]}], "note_on_the_runs": "A run of rough relaxations has up to four, with the time of all and the steps of the longest.", "run_times": ["rough r²SCAN relaxations of a search, in our DFT code, 6 runs (169 atoms): 181 to 1,675 s each on 4 vCPUs (AMD EPYC, Intel Xeon).", "rough r²SCAN bands, with their saddles and descents, in our DFT code, 29 runs (169 atoms): 310 to 4,867 s each on 4 vCPUs (AMD EPYC, Intel Xeon).", "r²SCAN saddle search and single point, in our DFT code, 2 runs (169 atoms): 459 to 521 s each on 8 vCPUs (Intel Xeon).", "single points in HSE06, DD-PBE0, HISS, with the search for lower states, in our DFT code, 4 runs (169 atoms): 46 to 64 s each on one H100.", "HSE06 saddle search and single point, in our DFT code, 2 runs (169 atoms): 33 s each on one H100.", "r²SCAN relaxation and single point, in our DFT code, 2 runs (169 atoms): 474 to 522 s each on 8 vCPUs (Intel Xeon).", "HSE06 relaxation and single point, in our DFT code, 2 runs (169 atoms): 26 to 33 s each on one H100.", "the whole cell's rough r²SCAN force constants, by finite differences, in our DFT code, 3 runs (169 atoms): 203 to 283 s each on one H100."]}